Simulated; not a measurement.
{"series": "Local modes of C_Si–N_O in α-quartz SiO₂, by charge", "what_changes": "the charge", "about": "These values are gathered from the members' own records, and the series may have further members that aren't given here. A pair of members is compared in the methods that have both. The methods disagree on it if two put it in opposite orders, each by more than any stated margin, and it's otherwise too close to tell if one is within that margin. Signs are counted likewise. A percentage is null where the mean size is within the margin. Agreement between methods doesn't show that they're right.", "quantities": [{"quantity": "the harmonic wavenumber of the highest local vibrational mode of the defect's light atoms and their neighbours, in cm⁻¹", "methods_and_checks": ["Plane-wave PAW DFT in VASP, by finite displacements, in cells of 64 to 224 sites. Each method relaxes the defect itself, on one fixed lattice. A mode counts as local only outside the host's phonon bands, so a defect with none may still vibrate faster than one whose mode lies in a gap between them. Another method's value is for the mode that is highest in r²SCAN, though it may not be that method's own highest. It's r²SCAN's value times their ratio, which may be from a smaller cell or fewer k-points. A small v is a vacancy. For modes of heavier atoms, r²SCAN passed a check against 45 measured lines in semiconductors, with none in an oxide. It found no mode for one. Its harmonic values of the rest were 2.0% off on average and 9% at worst, and its changes between defects in one host were 8% off, with the right sign in 269 of the 270 that were over 3%. HSE06 was about 2% off, and PBEsol and RPBE 3 to 4% too low."], "members": [{"member": "-1", "note": "In r²SCAN it lies 18% above the host's phonon bands. The light atom with the largest share is N (60%), which is nearest to C at 1.32 Å and Si at 1.63 Å. Its form may be metastable in r²SCAN.", "r²SCAN": 1450.0, "HSE06": 1462.0, "PBEsol": 1429.0, "RPBE": 1423.0}, {"member": "0", "note": "In r²SCAN it lies in the gap between the host's phonon bands, from 861 to 1062 cm⁻¹. The light atom with the largest share is C (52%), which is nearest to O at 1.40 Å and O at 1.40 Å.", "r²SCAN": 986.0, "HSE06": 1041.0, "PBEsol": 972.0, "RPBE": 934.0}], "agreement": {"margin": 10.0, "all methods": {"on_each_member's_sign": {"agree": 2, "disagree": 0}, "on_each_pair's_order": {"agree": 1, "disagree": 0}}, "HSE06 against r²SCAN": {"on_each_member's_sign": {"agree": 2, "disagree": 0}, "on_each_pair's_order": {"agree": 1, "disagree": 0}, "mean_difference": 33.5, "mean_absolute_difference_as_percent_of_the_mean_size": 2.8, "mean_absolute_difference_in_changes_between_members_as_percent_of_their_mean_size": 9.3}, "PBEsol against r²SCAN": {"on_each_member's_sign": {"agree": 2, "disagree": 0}, "on_each_pair's_order": {"agree": 1, "disagree": 0}, "mean_difference": -17.5, "mean_absolute_difference_as_percent_of_the_mean_size": 1.4, "mean_absolute_difference_in_changes_between_members_as_percent_of_their_mean_size": 1.5}, "RPBE against r²SCAN": {"on_each_member's_sign": {"agree": 2, "disagree": 0}, "on_each_pair's_order": {"agree": 1, "disagree": 0}, "mean_difference": -39.5, "mean_absolute_difference_as_percent_of_the_mean_size": 3.2, "mean_absolute_difference_in_changes_between_members_as_percent_of_their_mean_size": 5.4}}}]}